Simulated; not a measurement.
{"property": "how strain changes a point defect's energies", "host": "crystalline InGaZnO4 with Ga and Zn ordered", "formula": "InGaZnO4", "defect": "Si on a site of Ga paired with a vacancy of Ga", "symbol": "Si_Ga–v_Ga", "method": "Plane-wave PAW DFT, in a supercell of 168 sites with one k-point away from Γ, Gaussian smearing of 0.01 eV and no symmetry, at 0 K and without vibrations, dispersion or spin–orbit coupling. Each charge starts from its own lowest site, structure and spin, which a search of many sites, rebonded shapes and random moves had found in r²SCAN and HSE06, without strain and with an older build. HSE06 relaxed the atoms to 0.005 eV/Å without strain, and to 0.01 at each strain of the series. DD-r²SCAN and r²SCAN each moved the atoms again, without strain. Each method has its own lattice and elastic constants, and its cutoff's middle is 510 eV in HSE06, 570 eV in DD-r²SCAN and 570 eV in r²SCAN. DD-r²SCAN is a dielectric-dependent global hybrid on r²SCAN, whose 24.7% of exact exchange is the inverse of r²SCAN's optical permittivity. Each relaxed cell was searched for lower electronic states. A strained one starts from the unstrained structure and magnetic order, so another form may come lower under strain. Dipoles come from the stress less the perfect supercell's, averaged over the defect's own symmetry. Charged formation energies have Kumagai and Oba's correction, with r²SCAN's static permittivity and its slope in the strain. Their dipoles take the band edge's own slope, in place of the program's estimated offset.", "known_error": "Against measurements, and as a share of their mean size, HSE06 missed the volumes of 12 dopants in Si, Ge, GaAs and diamond by 20% on average, the pressure shifts of 16 levels in Si, Ge, GaAs and InP by 19%, and the traceless dipoles of 6 defects in Si and diamond by 26%, with every clear sign right. Most of those levels' shifts are largely the band's own. No other host was checked, and so no oxide or nitride.", "definitions": "Strain and stress are positive in tension. The conventional cell's a lies along x and its b in the plane of x and y, and tensors are listed as xx, yy, zz, yz, xz and xy. The elastic dipole is minus the formation energy's slope in the strain, with the atoms' chemical potentials fixed. The relaxation volume is that energy's slope in the pressure, where 1 Å³ is 6.24 meV/GPa. It's the crystal's change of volume at a fixed number of sites. An atom's listed neighbours are only its nearest, and may leave out bonds that are over about a tenth longer. So these volumes and the series leave out the new site that a vacancy's atom may take elsewhere, which its formation volume and enthalpy would include. A charged defect's values depend on where its electrons go, and have the Fermi level tied to the valence band's top unless they name the conduction band. Where a strain splits either edge, dipoles and slopes take its mean, while the series takes the highest valence state and the lowest conduction one. Under biaxial strain the crystal is a film on the named plane with a free face, and under uniaxial stress a bar along the named direction with free sides, both by linear elasticity. The values hold only for the printed form and its copies under the host's symmetry. Any form on an unlike site or along an unlike bond wasn't strained, though it can lie close in energy and have slopes of the other sign.", "notes": ["By the search it can also take the charge +1, at which it wasn't strained."], "host_crystal": {"space_group": "P2/m", "a_b_c_Å": {"HSE06": [5.751, 3.292, 8.862], "DD-r²SCAN": [5.718, 3.272, 8.774], "r²SCAN": [5.758, 3.296, 8.828]}, "β_in_HSE06_degrees": 103.1, "volume_per_atom_Å3": {"HSE06": 11.67, "DD-r²SCAN": 11.42, "r²SCAN": 11.65}, "bulk_modulus_GPa": {"HSE06": 171, "DD-r²SCAN": 189, "r²SCAN": 176}, "elastic_constants_in_HSE06_GPa": {"C11": 278, "C12": 146, "C13": 133, "C15": 8, "C22": 283, "C23": 132, "C25": -10, "C33": 206, "C35": 2, "C44": 73, "C46": -11, "C55": 71, "C66": 66}, "band_gap_eV": {"HSE06": 3.03, "DD-r²SCAN": 4.2, "r²SCAN": 1.79}, "gap_under_pressure_meV_per_GPa": {"HSE06": 23.1, "DD-r²SCAN": 23.0, "r²SCAN": 19.7}, "dipole_to_add_per_unit_charge_for_the_conduction_band_in_HSE06_eV": [6.1, 8.3, 1.0, 0.0, 0.0, 0.0]}, "states": [{"charge": -2, "net_spin_μB": 0, "structure_in_HSE06": {"point_group_within_0.1_Å": "1", "in_words": "One Si has 4 O at 1.60 to 1.68 Å, and lies 0.28 Å from a site of Ga, which in the perfect crystal has 5 neighbours at a mean 1.95 Å. A site of Ga, which in the perfect crystal has 5 neighbours at a mean 1.95 Å, is empty, with 3 O at 2.12 to 2.19 Å, 1 O at 2.42 Å and 1 O at 2.67 Å from its middle. The host's other largest moves are O by 0.56 Å, O by 0.50 Å, In by 0.38 Å and O by 0.37 Å.", "nearest_atoms_Å": ["Si 0.03 1.69 0.13", "O 0.94 0.50 -0.42", "O -1.57 1.67 -0.24", "O 0.03 1.64 1.81", "O 0.75 3.16 -0.24", "O -2.09 -1.70 -0.65", "O 0.01 -1.66 2.02", "O 1.02 -3.57 -0.53", "O -0.07 -1.65 -2.81", "In -0.01 -1.69 -5.31"]}, "Bader_charges_and_volumes_in_HSE06": "Si +3.29 e and 2.9 Å³; the perfect host's Ga +1.99 e and 8.0 Å³; the perfect host's In +1.98 e and 11.6 Å³; the perfect host's O -1.33 e and 13.1 Å³; the perfect host's Zn +1.35 e and 9.8 Å³", "elastic_dipole_eV": {"HSE06": [1.6, 9.0, -0.7, 0.2, 2.8, 0.3], "DD-r²SCAN": [1.1, 8.4, -1.8, 0.2, 3.0, 0.3], "r²SCAN": [-0.5, 6.3, -3.6, 0.2, 3.2, 0.3]}, "relaxation_volume_Å3": {"HSE06": 2.0, "DD-r²SCAN": 1.3, "r²SCAN": -0.2}, "relaxation_volume_with_the_Fermi_level_at_the_conduction_band_Å3": {"HSE06": -5.4, "DD-r²SCAN": -6.1, "r²SCAN": -6.5}, "slopes_of_the_formation_energy": {"meV_per_%_of_biaxial_strain": {"(0 0 1)": {"HSE06": -117, "DD-r²SCAN": -120, "r²SCAN": -105}}, "meV_per_%_of_strain_under_uniaxial_stress": {"[1 0 0]": {"HSE06": 12, "DD-r²SCAN": 14, "r²SCAN": 16}}}}], "agreement_of_the_methods": "Each of the defect's volumes and slopes has 3 methods. Of the 4 that aren't close to zero, they differ on the sign of 1 (the volume of the charge -2), and their range is a median 20% of the largest size.", "series_in_HSE06": {"hydrostatic_pressure": {"volume_change_%": [-1.5, 0.0, 1.5], "pressure_GPa": [2.68, 0.0, -2.45], "band_gap_eV": [3.092, 3.032, 2.974], "charge_-2": {"change_in_formation_energy_meV": [8, 0, -41], "mean_distance_from_Si_to_its_4_nearest_O_Å": [1.646, 1.649, 1.653], "mean_distance_from_an_empty_site_of_Ga_to_its_neighbours_Å": [2.274, 2.312, 2.349]}}, "biaxial_strain_on_(0 0 1)": {"strain_%": [-2.0, -1.0, 0.0, 1.0, 2.0], "stress_GPa": [-5.47, -2.64, 0.0, 2.47, 4.77], "volume_change_per_unit_strain": 0.71, "band_gap_eV": [3.303, 3.166, 3.032, 2.904, 2.783], "rise_of_the_valence_top_beyond_its_mean_slope_meV": [0, 0, 0, -1, -5], "charge_-2": {"change_in_formation_energy_meV": [172, 105, 0, -149, -359], "mean_distance_from_Si_to_its_4_nearest_O_Å": [1.645, 1.647, 1.649, 1.65, 1.649], "mean_distance_from_an_empty_site_of_Ga_to_its_neighbours_Å": [2.283, 2.298, 2.312, 2.325, 2.341]}}, "uniaxial_stress_along_[1 0 0]": {"strain_%": [-1.0, 0.0, 1.0], "stress_GPa": [-1.73, 0.0, 1.7], "volume_change_per_unit_strain": 0.24, "band_gap_eV": [3.063, 3.032, 3.002], "charge_-2": {"change_in_formation_energy_meV": [-12, 0, 1], "mean_distance_from_Si_to_its_4_nearest_O_Å": [1.648, 1.649, 1.65], "mean_distance_from_an_empty_site_of_Ga_to_its_neighbours_Å": [2.311, 2.312, 2.312]}}}, "run_times": ["HSE06 relaxation and search for lower states of the perfect supercell, in the DFT code (168 atoms): 39 s on one H100.", "HSE06 relaxation and search for lower states, in the DFT code (167 atoms): 44 s on one H200.", "HSE06 relaxations and searches for lower states under strain of the perfect supercell, in the DFT code, 3 runs (168 atoms): 62 to 110 s each on one H200.", "HSE06 relaxations and searches for lower states under strain, in the DFT code (167 atoms): 208 s on one H200.", "DD-r²SCAN relaxation and search for lower states of the perfect supercell, in the DFT code (168 atoms): 48 s on one H200.", "DD-r²SCAN relaxation and search for lower states, in the DFT code (167 atoms): 42 s on one H200.", "r²SCAN relaxation and search for lower states of the perfect supercell, in the DFT code (168 atoms): 88 s on 16 vCPUs (AMD EPYC).", "r²SCAN relaxation and search for lower states, in the DFT code (167 atoms): 140 s on 16 vCPUs (AMD EPYC)."]}